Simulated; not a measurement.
{"material": "Cmcm BaPd(010) on C2/c Y₂GeO₅(20-1)", "family": "metals on semiconductors and insulators", "design": {"substrate": "Y2GeO5", "film": "BaPd", "fit": 1}, "method": "One abrupt interface between two stoichiometric slabs in vacuum, at 0 K, with the film strained to the substrate. Indices are on the axes of each space group's standard setting. Each crystal was relaxed beforehand in r²SCAN+rVV10 in VASP. The learned potential PET-MAD ranked its faces and endings, and with D3 chose the arrangement, and but for magnetic metals and some other magnets set the film's thinning and inner displacements and each slab's far face, which DFT holds as they are. r²SCAN+rVV10 in our DFT code (PAW, 480 eV, dipole correction) relaxed up to 6 Å on each side of the interface, and the same atoms of each slab alone, for up to three pairs of endings. The values are those of the pair with the highest work of separation less the cost of its two cuts, which is the potential's less what the bare slabs gain in DFT. Band edges are those of the unstrained bulk crystals in HSE06, plus any spin–orbit shift from r²SCAN in VASP, lined up by the atoms' potentials in each slab's middle, and followed to the interface along any field there.", "check_against_measurements": {"summary": "The barriers were compared with published measurements on 249 pairs, whatever face was measured and with a pair's two barriers related by its measured gap, and were 0.45 eV off for electrons and 0.53 for holes (root mean square), with the largest misses on wide gaps. Their differences between two substrates under one metal beat predicting none, though for electrons only narrowly without the gaps of over 5 eV, but those between two metals on one substrate didn't: they were 0.44 eV off against 0.38, though 70% of those measured at 0.2 eV or more had the right sign. The works were compared with those of 62 pairs, mostly from liquid drops on ceramics or glass and then raised by 28% (the median by which the solid metals' calculated surface energies exceed their liquids' measured surface tensions), and were 0.76 J/m² too high on average, most of all on nitrides, SiC and diamond, and their differences were worse than predicting none (1.04 against 0.54 J/m²). The dipole is unchecked. Where two metals' barriers were calculated to differ by 0.65 eV or more, the measured difference was typically a third of that, so a ranking of metals is the calculation's, and may not hold in real contacts. The 25 electron barriers that were calculated at 0.6 eV or less, with 1.5 eV or more for holes, were 0.5 eV too low on average. About a fifth of the library was added after this comparison: most of its magnets, ordered alloys and semimetals, every crystal of over 24 atoms, and those with Pr, Nd or a noble gas. Eleven electron barriers with those metals, seven of them Cr's, were then 0.77 eV off, or 0.43 without Cr on BN, which was 2.2 eV too low. Three more were stopped unfinished.", "properties": {"electron barrier": {"bar": "missed, with an error in a change of substrate of 0.63 eV, against a bar of 0.40 and 1.31 for predicting no change", "least_change_taken_as_resolved": "0.65 eV"}, "hole barrier": {"bar": "missed, with an error in a change of substrate of 0.80 eV, against a bar of 0.40 and 1.71 for predicting no change", "least_change_taken_as_resolved": "0.8 eV"}}, "failed": {"a barrier's change between two metals on one substrate": "an error of 0.44 eV, against a bar of 0.40 and 0.38 for predicting no change", "work of separation": "an error in a change of 1.04 J/m², against a bar of 0.45 and 0.54 for predicting no change"}}, "known_limit": "Against measurements of liquid metals on crystals with a gap, this method's works of separation did worse than predicting no change. They are those of ideal, clean faces, and can be many times the measured ones, above all on diamond, SiC and nitrides. Our DFT code often warns that a k-mesh, which is shifted off Γ, lacks the crystal's symmetry. For 107 bulk crystals with that warning, the HSE06 gaps were within 0.1 eV of VASP's. Its effect on the slabs is untested.", "warnings": ["Only those faces of Y₂GeO₅ that have small cells were tried, so it may have one of lower energy.", "Nothing tests how far the two crystals would react in time, or whether this interface could be grown. Other faces, endings or oxygen contents can give very different values."], "substrate": {"formula": "Y2GeO5", "space_group": "C2/c", "lattice_lengths_A": [14.874, 6.804, 10.409], "face": "(20-1)", "cells_in_the_ending": 1, "outer_planes_before_relaxing": "O, YO at 1.2 Å, YGeO at 1.5 Å, O₂ at 1.8 Å", "on_the_relaxed_bare_face": "each element's outermost atom lies at a depth of 0.0 Å for O, 1.1 Å for Y and 1.2 Å for Ge", "hse06_gap_eV": 5.86, "r2scan_rvv10_gap_without_spin_orbit_coupling_eV": 4.73, "spin_orbit_coupling_included": true, "bare_ionisation_energy_eV": 7.55, "bare_electron_affinity_eV": 1.69}, "film": {"formula": "BaPd", "space_group": "Cmcm", "lattice_lengths_A": [4.395, 11.812, 4.611], "face": "(010)", "cells_in_the_ending": 1, "outer_planes_before_relaxing": "Ba, Pd at 0.8 Å, Pd at 2.5 Å", "on_the_relaxed_bare_face": "each element's outermost atom lies at a depth of 0.0 Å for Ba and 1.0 Å for Pd", "note": "The lattice lengths are the unstrained crystal's, and the bare levels the strained film's.", "bare_work_function_eV": 2.12}, "fit": "6 cells of BaPd(010) on 2 of Y₂GeO₅(20-1), with [001] along [112], in 123.1 Å² and 208 atoms; the film is strained by +4.8% and −3.4% in the plane and −1.5% along its normal", "values": {"electron_barrier_eV": 0.85, "hole_barrier_eV": 5.02, "work_of_separation_J_per_m2": 0.66, "shortest_distance_across_A": 2.6, "interface_dipole_eV": -0.42}, "standard_errors": {}, "definitions": {"electron_barrier_eV": "The substrate's conduction edge less the Fermi level.", "hole_barrier_eV": "The Fermi level less the substrate's valence edge.", "work_of_separation_J_per_m2": "The energy to part the interface into two relaxed slabs, with the film still strained.", "shortest_distance_across_A": "The shortest distance between an atom of the substrate and one of the film.", "interface_dipole_eV": "How far joining raises the film's levels against the substrate's, from where a common vacuum level puts them."}, "search": ["the learned potential PET-MAD, with D3's dispersion, relaxed 32 placings, and has a work of separation of 0.79 J/m² for this one", "Y₂GeO₅ ends, before relaxing and in one cell of its face, in O, YO at 1.2 Å, YGeO at 1.5 Å, O₂ at 1.8 Å", "BaPd ends, before relaxing and in one cell of its face, in Ba, Pd at 0.8 Å, Pd at 2.5 Å"], "other_endings": [], "bonding": "shortest distance across 2.60 Å (Ba–O, the film's atom first); contacts within 1.17 times their covalent radii and 0.7 Å of both atoms' shortest: Ba–O 8.1 per nm² at 2.60–3.21 Å, Pd–Y 2.4 per nm² at 3.10–3.76 Å, Ba–Ge 1.6 per nm² at 3.28–3.86 Å, Ba–Y 2.4 per nm² at 3.36–3.53 Å", "structure": {"cell_A": [[3.402, 9.044, 0.0], [-13.607, 0.0, 0.0], [0.0, 0.0, 43.2]], "symbols": "O O Y O Y Ge O O O O Ge Y O Y O O O O Y O Y Ge O O O O Ge Y O Y O O O O Y O Y Ge O O O O Ge Y O Y O O O O Y O Y Ge O O O O Ge Y O Y O O O O Y O Y Ge O O O O Ge Y O Y O O O O Y O Y Ge O O O O Ge Y O Y O O O O Y O Y Ge O O O O Ge Y O Y O O O O Y O Y Ge O O O O Ge Y O Y O O O O Y O Y Ge O O O O Ge Y O Y O O O O Y O Y Ge O O O O Ge Y O Y O O Ba Pd Pd Ba Ba Pd Pd Ba Ba Pd Pd Ba Ba Pd Pd Ba Ba Pd Pd Ba Ba Pd Pd Ba Ba Pd Pd Ba Ba Pd Pd Ba Ba Pd Pd Ba Ba Pd Pd Ba Ba Pd Pd Ba Ba Pd Pd Ba", "substrate_atoms": 160, "positions_from_the_learned_potential_A": [[-6.5, 5.42, 7.3], [-0.33, 1.49, 8.02], [-5.04, 0.9, 8.39], [-5.03, 3.17, 8.43], [-7.15, 3.69, 8.55], [-6.15, 6.6, 8.49], [-2.48, 4.53, 8.85], [-7.28, 7.99, 8.39], [-3.21, 1.7, 9.43], [-6.83, 5.78, 9.95], [-3.66, 3.41, 9.49], [-2.22, 6.67, 9.54], [-4.57, 7.18, 9.06], [-1.38, 0.47, 9.61], [-9.39, 8.91, 10.0], [-0.85, 2.58, 10.52], [-4.25, 3.97, 11.03], [-2.75, 6.58, 11.59], [-5.13, 5.99, 11.75], [-4.8, 8.64, 11.88], [-9.34, 8.83, 12.22], [-7.43, 2.99, 12.18], [-3.93, 0.81, 12.38], [-6.72, 4.54, 12.56], [-6.79, 7.14, 12.83], [-6.31, 1.87, 12.89], [-6.16, 8.76, 13.04], [-4.29, 2.92, 13.05], [-2.03, 3.1, 13.25], [-8.56, 5.7, 13.37], [-4.07, 5.16, 13.59], [-9.15, 7.79, 14.18], [-2.35, 0.21, 14.65], [-4.07, 2.84, 15.24], [-1.75, 2.3, 15.46], [-2.03, 4.9, 15.58], [-4.29, 5.08, 15.78], [-9.56, 8.29, 15.79], [-6.31, 6.13, 15.94], [-6.79, 0.86, 15.99], [-6.82, 3.41, 16.47], [-3.89, 7.19, 16.52], [-7.45, 5.03, 16.68], [-5.91, 8.24, 16.68], [-8.17, 8.42, 16.88], [-5.05, 1.97, 17.0], [-2.73, 1.44, 17.22], [-4.46, 4.07, 17.81], [-7.86, 5.52, 18.29], [-6.13, 8.16, 18.87], [-8.45, 7.62, 19.09], [-4.77, 1.17, 19.21], [-2.51, 1.35, 19.41], [-4.05, 4.56, 19.42], [-7.29, 2.41, 19.57], [-3.38, 6.16, 19.65], [-3.48, 8.78, 19.95], [-2.89, 3.46, 20.14], [-6.17, 1.29, 20.28], [-7.7, 4.49, 20.23], [-5.41, 4.66, 20.61], [-5.06, 7.32, 20.61], [-7.37, 6.72, 20.87], [-2.36, 0.41, 21.7], [-5.9, 1.69, 21.96], [-7.73, 4.49, 22.58], [-5.5, 3.78, 22.84], [-5.52, 6.04, 23.5], [-7.78, 6.68, 22.88], [-3.11, 0.98, 23.2], [-3.32, 7.6, 22.57], [-3.59, 2.69, 23.4], [-2.59, 5.57, 24.28], [-7.78, 8.84, 23.73], [-3.94, 6.69, 23.97], [-6.47, 0.65, 23.95], [-1.78, 1.17, 24.36], [-1.56, 3.49, 24.33], [-6.56, 2.84, 24.51], [-3.76, 7.9, 25.21], [0.3, 5.42, 7.3], [-7.13, 1.49, 8.02], [-11.85, 0.9, 8.39], [-11.83, 3.17, 8.43], [-0.34, 3.69, 8.55], [0.66, 6.6, 8.49], [-9.28, 4.53, 8.85], [-0.47, 7.99, 8.39], [-10.02, 1.7, 9.43], [-0.02, 5.78, 9.95], [-10.46, 3.41, 9.49], [-9.03, 6.67, 9.54], [2.24, 7.18, 9.06], [-8.19, 0.47, 9.61], [-2.59, 8.91, 10.0], [-7.65, 2.58, 10.52], [-11.06, 3.97, 11.03], [-9.56, 6.58, 11.59], [1.68, 5.99, 11.75], [2.0, 8.64, 11.88], [-2.54, 8.83, 12.22], [-0.63, 2.99, 12.18], [-10.73, 0.81, 12.38], [0.08, 4.54, 12.56], [0.01, 7.14, 12.83], [0.49, 1.87, 12.89], [0.65, 8.76, 13.04], [-11.1, 2.92, 13.05], [-8.84, 3.1, 13.25], [-1.75, 5.7, 13.37], [-10.88, 5.16, 13.59], [-2.35, 7.79, 14.18], [-9.15, 0.21, 14.65], [-10.88, 2.84, 15.24], [-8.56, 2.3, 15.46], [-8.84, 4.9, 15.58], [-11.1, 5.08, 15.78], [-2.75, 8.29, 15.79], [0.49, 6.13, 15.94], [0.01, 0.86, 15.99], [-0.01, 3.41, 16.47], [-10.7, 7.19, 16.52], [-0.65, 5.03, 16.68], [0.89, 8.24, 16.68], [-1.37, 8.42, 16.88], [-11.86, 1.97, 17.0], [-9.54, 1.44, 17.22], [-11.26, 4.07, 17.81], [-1.05, 5.52, 18.29], [0.67, 8.16, 18.87], [-1.65, 7.62, 19.09], [-11.57, 1.17, 19.21], [-9.31, 1.35, 19.41], [-10.85, 4.56, 19.42], [-0.49, 2.41, 19.57], [-10.19, 6.16, 19.66], [-10.3, 8.76, 19.98], [-9.69, 3.46, 20.11], [-12.98, 1.28, 20.21], [-0.88, 4.49, 20.24], [1.39, 4.69, 20.58], [1.69, 7.28, 20.66], [-0.65, 6.74, 20.83], [-9.36, 0.21, 21.48], [-12.64, 1.73, 21.84], [-0.73, 4.45, 22.55], [-12.14, 3.81, 22.8], [1.16, 6.45, 23.02], [-1.08, 6.72, 22.87], [-9.97, 0.84, 22.98], [-9.93, 7.36, 22.44], [-10.32, 2.54, 22.91], [-10.43, 4.99, 24.14], [-0.92, 8.88, 23.81], [-10.88, 6.66, 23.77], [-13.4, 0.53, 23.49], [-8.64, 1.02, 24.14], [-8.77, 3.32, 24.22], [0.49, 2.58, 24.35], [-10.52, 7.78, 25.04], [-8.58, 7.05, 35.9], [-5.74, 8.56, 34.92], [-6.59, 6.3, 33.47], [-11.13, 0.26, 32.64], [-6.43, 6.33, 30.19], [-11.02, 0.45, 29.22], [-8.36, 7.08, 28.04], [-13.12, 1.06, 26.87], [-10.28, 2.53, 35.9], [-7.44, 4.04, 34.92], [-8.3, 1.77, 33.47], [-9.43, 4.79, 32.64], [-8.26, 1.78, 30.07], [-9.23, 4.75, 29.33], [-9.87, 2.7, 27.44], [-11.09, 5.63, 26.89], [1.06, 8.56, 35.9], [-13.11, 1.03, 34.92], [-10.56, 7.8, 33.47], [-1.49, 1.77, 32.64], [-10.41, 7.77, 30.2], [-1.37, 1.73, 29.32], [1.07, 8.41, 28.19], [-3.54, 2.02, 26.91], [-0.64, 4.04, 35.9], [-11.41, 5.55, 34.92], [-12.26, 3.28, 33.47], [0.21, 6.29, 32.64], [-12.14, 3.28, 29.97], [0.26, 6.01, 29.2], [-0.88, 3.91, 27.47], [-1.85, 6.91, 26.86], [-6.31, 1.02, 35.9], [-3.48, 2.53, 34.92], [-4.33, 0.27, 33.47], [-5.46, 3.28, 32.64], [-4.31, 0.12, 30.24], [-5.26, 3.12, 29.47], [-6.2, 0.93, 27.9], [-6.92, 4.09, 27.03], [-4.61, 5.55, 35.9], [-1.78, 7.05, 34.92], [-2.63, 4.79, 33.47], [-3.76, 7.8, 32.64], [-2.46, 4.65, 30.12], [-3.7, 7.77, 29.32], [-4.46, 5.43, 28.05], [-5.73, 8.73, 26.69]], "relaxed_positions_A": [[-6.5, 5.42, 7.3], [-0.33, 1.49, 8.02], [-5.04, 0.9, 8.39], [-5.03, 3.17, 8.43], [-7.15, 3.69, 8.55], [-6.15, 6.6, 8.49], [-2.48, 4.53, 8.85], [-7.28, 7.99, 8.39], [-3.21, 1.7, 9.43], [-6.83, 5.78, 9.95], [-3.66, 3.41, 9.49], [-2.22, 6.67, 9.54], [-4.57, 7.18, 9.06], [-1.38, 0.47, 9.61], [-9.39, 8.91, 10.0], [-0.85, 2.58, 10.52], [-4.25, 3.97, 11.03], [-2.75, 6.58, 11.59], [-5.13, 5.99, 11.75], [-4.8, 8.64, 11.88], [-9.34, 8.83, 12.22], [-7.43, 2.99, 12.18], [-3.93, 0.81, 12.38], [-6.72, 4.54, 12.56], [-6.79, 7.14, 12.83], [-6.31, 1.87, 12.89], [-6.16, 8.76, 13.04], [-4.29, 2.92, 13.05], [-2.03, 3.1, 13.25], [-8.56, 5.7, 13.37], [-4.07, 5.16, 13.59], [-9.15, 7.79, 14.18], [-2.35, 0.21, 14.65], [-4.07, 2.84, 15.24], [-1.75, 2.3, 15.46], [-2.03, 4.9, 15.58], [-4.29, 5.08, 15.78], [-9.56, 8.29, 15.79], [-6.31, 6.13, 15.94], [-6.79, 0.86, 15.99], [-6.82, 3.41, 16.47], [-3.89, 7.19, 16.52], [-7.45, 5.03, 16.68], [-5.91, 8.24, 16.68], [-8.17, 8.42, 16.88], [-5.05, 1.97, 17.0], [-2.73, 1.44, 17.22], [-4.46, 4.07, 17.81], [-7.86, 5.52, 18.29], [-6.13, 8.16, 18.87], [-8.45, 7.62, 19.09], [-4.77, 1.17, 19.21], [-2.51, 1.35, 19.41], [-4.05, 4.56, 19.42], [-7.29, 2.41, 19.57], [-3.41, 6.18, 19.6], [-3.47, 8.78, 19.91], [-2.88, 3.47, 20.11], [-6.17, 1.29, 20.29], [-7.7, 4.5, 20.29], [-5.42, 4.66, 20.58], [-5.06, 7.32, 20.67], [-7.39, 6.74, 20.87], [-2.43, 0.42, 21.6], [-5.92, 1.72, 21.96], [-7.72, 4.48, 22.55], [-5.49, 3.79, 22.85], [-5.49, 6.12, 23.27], [-7.79, 6.67, 22.94], [-3.09, 0.98, 23.14], [-3.29, 7.62, 22.49], [-3.6, 2.68, 23.36], [-2.63, 5.53, 24.14], [-7.72, 8.83, 23.66], [-3.93, 6.7, 23.87], [-6.42, 0.69, 24.02], [-1.74, 1.17, 24.26], [-1.52, 3.48, 24.34], [-6.55, 2.88, 24.49], [-3.73, 7.88, 25.14], [0.3, 5.42, 7.3], [-7.13, 1.49, 8.02], [-11.85, 0.9, 8.39], [-11.83, 3.17, 8.43], [-0.34, 3.69, 8.55], [0.66, 6.6, 8.49], [-9.28, 4.53, 8.85], [-0.47, 7.99, 8.39], [-10.02, 1.7, 9.43], [-0.02, 5.78, 9.95], [-10.46, 3.41, 9.49], [-9.03, 6.67, 9.54], [2.24, 7.18, 9.06], [-8.19, 0.47, 9.61], [-2.59, 8.91, 10.0], [-7.65, 2.58, 10.52], [-11.06, 3.97, 11.03], [-9.56, 6.58, 11.59], [1.68, 5.99, 11.75], [2.0, 8.64, 11.88], [-2.54, 8.83, 12.22], [-0.63, 2.99, 12.18], [-10.73, 0.81, 12.38], [0.08, 4.54, 12.56], [0.01, 7.14, 12.83], [0.49, 1.87, 12.89], [0.65, 8.76, 13.04], [-11.1, 2.92, 13.05], [-8.84, 3.1, 13.25], [-1.75, 5.7, 13.37], [-10.88, 5.16, 13.59], [-2.35, 7.79, 14.18], [-9.15, 0.21, 14.65], [-10.88, 2.84, 15.24], [-8.56, 2.3, 15.46], [-8.84, 4.9, 15.58], [-11.1, 5.08, 15.78], [-2.75, 8.29, 15.79], [0.49, 6.13, 15.94], [0.01, 0.86, 15.99], [-0.01, 3.41, 16.47], [-10.7, 7.19, 16.52], [-0.65, 5.03, 16.68], [0.89, 8.24, 16.68], [-1.37, 8.42, 16.88], [-11.86, 1.97, 17.0], [-9.54, 1.44, 17.22], [-11.26, 4.07, 17.81], [-1.05, 5.52, 18.29], [0.67, 8.16, 18.87], [-1.65, 7.62, 19.09], [-11.57, 1.17, 19.21], [-9.31, 1.35, 19.41], [-10.85, 4.56, 19.42], [-0.49, 2.41, 19.57], [-10.22, 6.18, 19.6], [-10.3, 8.77, 19.91], [-9.68, 3.46, 20.07], [-12.98, 1.28, 20.22], [-0.86, 4.49, 20.29], [1.4, 4.68, 20.56], [1.7, 7.3, 20.68], [-0.66, 6.74, 20.81], [-9.33, 0.24, 21.43], [-12.66, 1.71, 21.84], [-0.69, 4.44, 22.53], [-12.11, 3.8, 22.81], [1.17, 6.52, 22.93], [-1.08, 6.73, 22.87], [-9.91, 0.84, 22.95], [-9.93, 7.39, 22.39], [-10.3, 2.54, 22.87], [-10.45, 5.01, 24.04], [-0.89, 8.88, 23.74], [-10.88, 6.69, 23.72], [-13.33, 0.54, 23.55], [-8.59, 1.03, 24.09], [-8.78, 3.33, 24.25], [0.53, 2.57, 24.33], [-10.54, 7.81, 24.99], [-8.38, 6.94, 35.91], [-5.55, 8.45, 34.93], [-6.4, 6.19, 33.48], [-10.94, 0.15, 32.64], [-6.38, 6.26, 30.11], [-11.0, 0.2, 29.26], [-8.25, 6.98, 27.71], [-13.0, 1.0, 26.86], [-10.08, 2.42, 35.91], [-7.25, 3.93, 34.93], [-8.1, 1.66, 33.48], [-9.24, 4.68, 32.64], [-8.2, 1.72, 30.01], [-9.17, 4.73, 29.26], [-9.75, 2.8, 27.24], [-11.07, 5.65, 26.82], [1.26, 8.45, 35.91], [-12.92, 0.92, 34.93], [-10.37, 7.69, 33.48], [-1.3, 1.66, 32.64], [-10.31, 7.68, 30.15], [-1.31, 1.7, 29.21], [1.15, 8.37, 28.17], [-3.46, 1.94, 26.86], [-0.44, 3.93, 35.91], [-11.22, 5.44, 34.93], [-12.07, 3.17, 33.48], [0.4, 6.18, 32.64], [-12.02, 3.22, 29.94], [0.3, 5.97, 29.16], [-0.8, 3.87, 27.33], [-1.82, 6.88, 26.81], [-6.11, 0.92, 35.91], [-3.28, 2.42, 34.93], [-4.13, 0.16, 33.48], [-5.27, 3.17, 32.64], [-4.24, 0.06, 30.22], [-5.2, 3.04, 29.42], [-6.17, 0.86, 27.77], [-6.79, 4.01, 26.97], [-4.41, 5.44, 35.91], [-1.58, 6.95, 34.93], [-2.43, 4.68, 33.48], [-3.57, 7.69, 32.64], [-2.4, 4.61, 30.1], [-3.66, 7.71, 29.28], [-4.28, 5.32, 27.94], [-5.68, 8.68, 26.65]], "largest_force_eV_per_A": 0.037}, "run_times": ["structure search with the learned potential PET-MAD and D3 (208 atoms): 680 s on 16 vCPUs (Intel Xeon).", "r²SCAN+rVV10 potentials and edges of a bulk crystal in our DFT code (32 atoms): 24 s on 16 vCPUs (Intel Xeon).", "HSE06 band edges of a bulk crystal in our DFT code (32 atoms): 8 s on 60 vCPUs (AMD EPYC).", "r²SCAN+rVV10 relaxation of a slab in our DFT code, 2 runs (160 to 208 atoms): 157 to 1,901 s each on 16 vCPUs (AMD EPYC, Intel Xeon).", "r²SCAN+rVV10 single point of a slab in our DFT code (208 atoms): 363 s on 60 vCPUs (Intel Xeon).", "r²SCAN+rVV10 single point of a slab in our DFT code (160 atoms): 443 s on 16 vCPUs (Intel Xeon).", "r²SCAN+rVV10 relaxation of a slab in our DFT code (48 atoms): 208 s on 16 vCPUs (Intel Xeon).", "r²SCAN+rVV10 single point of a slab in our DFT code (48 atoms): 317 s on 16 vCPUs (Intel Xeon)."]}